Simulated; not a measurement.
{"formula": "Ti3TaS8", "space_group": "R-3m", "property": "Bader charges", "method": {"name": "r²SCAN+rVV10, with Bader's analysis of the density", "program": "our DFT code", "known_error": "In our tests on over 100 crystals, our DFT code's and VASP's mean charges of an element differed by 0.01 e in the median, and by about 0.3 e at most, in perchlorates, where our DFT code's match a calculation with all the electrons."}, "notes": ["A Bader charge is not an oxidation state: in a salt it's usually smaller, and in an alloy it also counts how the atoms share the space.", "Our own script averages the atoms' charges, and gives any maximum of the density on a bond between two like atoms of a non-metal or metalloid to those atoms.", "Electrons between the atoms, as in an electride, count as an atom's unless the density has a maximum there.", "The values leave out spin–orbit coupling."], "structure": {"cell": {"a": 6.799, "c": 17.841}, "sites": [["Ti", "9d", 0.5, 0, 0.5], ["Ta", "3b", 0, 0, 0.5], ["S", "6c", 0, 0, 0.2459], ["S", "18h", 0.1659, 0.8341, 0.0857]], "relaxed_in": "r²SCAN+rVV10", "starting_structure": "a guess, made by putting other elements into a known structure and scaling its cell"}, "values": {"mean_charges_e": {"Ti": 1.83, "Ta": 2.13, "S": -0.95}, "mean_basin_volumes_Å3": {"Ti": 8.7, "Ta": 11.8, "S": 25.0}}, "ground_state": {"method": "r²SCAN+rVV10", "program": "our DFT code", "energy_above_hull_meV_per_atom": 7, "magnetic_order": "none"}, "notes_on_the_results": {"notes": ["The remaining notes are on the crystal's structure and ground state.", "The crystal's relaxation began in space group C2/m with 12 atoms in the primitive cell, and ended within 0.03 Å of the higher symmetry of space group R-3m."]}, "run_times": {"this_property": ["Our DFT code, r²SCAN+rVV10 single point with Bader charges (12 atoms, 384 k-points): 17 s on 16 vCPUs (AMD EPYC)."]}}